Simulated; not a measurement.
{"formula": "Ca8Sb5S", "space_group": "I-4", "property": "Bader charges", "method": {"name": "r²SCAN+rVV10, with Bader's analysis of the density", "program": "our DFT code", "known_error": "In our tests on over 100 crystals, our DFT code's and VASP's mean charges of an element differed by 0.01 e in the median, and by about 0.3 e at most, in perchlorates, where our DFT code's match a calculation with all the electrons."}, "notes": ["A Bader charge is not an oxidation state: in a salt it's usually smaller, and in an alloy it also counts how the atoms share the space.", "Our own script averages the atoms' charges, and gives any maximum of the density on a bond between two like atoms of a non-metal or metalloid to those atoms.", "Electrons between the atoms, as in an electride, count as an atom's unless the density has a maximum there.", "The values leave out spin–orbit coupling."], "structure": {"cell": {"a": 9.254, "c": 9.437}, "sites": [["Ca", "8g", 0.0659, 0.1919, 0.2962], ["Ca", "8g", 0.0782, 0.3242, 0.9428], ["Sb", "2a", 0, 0, 0], ["Sb", "8g", 0.1266, 0.2516, 0.6205], ["S", "2c", 0, 0.5, 0.25]], "relaxed_in": "r²SCAN+rVV10", "starting_structure": "a guess, made by putting other elements into a known structure and scaling its cell"}, "values": {"mean_charges_e": {"Ca": 1.39, "Sb": -1.91, "S": -1.59}, "mean_basin_volumes_Å3": {"Ca": 15.2, "Sb": 49.1, "S": 37.2}}, "ground_state": {"method": "r²SCAN+rVV10", "program": "our DFT code", "energy_above_hull_meV_per_atom": 52, "magnetic_order": "none"}, "notes_on_the_results": {"notes": ["The remaining notes are on the crystal's structure and ground state.", "The ground state's Fermi level lies about 0.5 eV below a gap of about 1.4 eV, with 1 hole between them for every 14 atoms."]}, "run_times": {"this_property": ["Our DFT code, r²SCAN+rVV10 single point with Bader charges (14 atoms, 6×6×6 k-mesh): 18 s on 16 vCPUs (AMD EPYC)."]}}